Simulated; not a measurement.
{"formula": "Y2B5", "space_group": "C2/c", "property": "Bader charges", "method": {"name": "r²SCAN, with Bader's analysis of the density", "program": "our DFT code", "known_error": "In our tests on over 100 crystals, our DFT code's and VASP's mean charges of an element differed by 0.01 e in the median, and by about 0.3 e at most, in perchlorates, where our DFT code's match a calculation with all the electrons."}, "notes": ["Sites are numbered by element in the order of the structure's list, and are given only where an element's atoms differ by 0.05 e or more.", "A Bader charge is not an oxidation state: in a salt it's usually smaller, and in an alloy it also counts how the atoms share the space.", "Our own script averages the atoms' charges, and gives any maximum of the density on a bond between two like atoms of a non-metal or metalloid to those atoms.", "Electrons between the atoms, as in an electride, count as an atom's unless the density has a maximum there."], "values": {"mean_charges_e": {"Y": 1.63, "B": -0.65}, "charges_of_unlike_sites_e": {"B1": -1.0, "B2": -0.57, "B3": -0.6, "B4": -0.58, "B5": -0.5}, "mean_basin_volumes_Å3": {"Y": 16.3, "B": 11.1}}, "structure": {"cell": {"a": 14.611, "b": 7.094, "c": 7.135, "beta": 107.7}, "sites": [["Y", "8f", 0.1192, 0.0583, 0.2263], ["Y", "8f", 0.1202, 0.4327, 0.6101], ["B", "8f", 0.0393, 0.2419, 0.8601], ["B", "8f", 0.1581, 0.2484, 0.9428], ["B", "8f", 0.2486, 0.2878, 0.1725], ["B", "8f", 0.2506, 0.0764, 0.0384], ["B", "8f", 0.2486, 0.3394, 0.4095]], "relaxed_in": "r²SCAN", "starting_structure": "a guess, made by putting other elements into another crystal's structure, and relaxing or resizing it with learned potentials"}, "ground_state": {"method": "r²SCAN", "program": "our DFT code", "energy_above_hull_meV_per_atom": 11, "magnetic_order": "none"}, "notes_on_the_results": {"notes": ["The remaining notes are on the crystal's structure and ground state.", "The crystal lies 11 meV per atom above another structure of this formula, one built by analogy with a form of Gd₂B₅, in space group P2_1/c."]}, "run_times": {"this_property": ["Our DFT code, r²SCAN single point with Bader charges (28 atoms, 245 k-points): 25 s on 16 vCPUs (AMD EPYC)."]}}